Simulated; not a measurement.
{"material": "Fm-3m Cu(110) on R3m RbIO₃(11-20)", "family": "metals on semiconductors and insulators", "design": {"substrate": "RbIO3", "film": "Cu", "fit": 1}, "method": "One abrupt interface between two stoichiometric slabs in vacuum, at 0 K, with the film strained to the substrate. Indices are on the axes of each space group's standard setting. Each crystal was relaxed beforehand in r²SCAN+rVV10 in VASP. The learned potential PET-MAD ranked its faces and endings, and with D3 chose the arrangement, and but for magnetic metals and some other magnets set the film's thinning and inner displacements and each slab's far face, which DFT holds as they are. r²SCAN+rVV10 in our DFT code (PAW, 480 eV, dipole correction) relaxed up to 6 Å on each side of the interface, and the same atoms of each slab alone, for up to three pairs of endings. The values are those of the pair with the highest work of separation less the cost of its two cuts, which is the potential's less what the bare slabs gain in DFT. Band edges are those of the unstrained bulk crystals in HSE06, plus any spin–orbit shift from r²SCAN in VASP, lined up by the atoms' potentials in each slab's middle, and followed to the interface along any field there.", "check_against_measurements": {"summary": "The barriers were compared with published measurements on 249 pairs, whatever face was measured and with a pair's two barriers related by its measured gap, and were 0.45 eV off for electrons and 0.53 for holes (root mean square), with the largest misses on wide gaps. Their differences between two substrates under one metal beat predicting none, though for electrons only narrowly without the gaps of over 5 eV, but those between two metals on one substrate didn't: they were 0.44 eV off against 0.38, though 70% of those measured at 0.2 eV or more had the right sign. The works were compared with those of 62 pairs, mostly from liquid drops on ceramics or glass and then raised by 28% (the median by which the solid metals' calculated surface energies exceed their liquids' measured surface tensions), and were 0.76 J/m² too high on average, most of all on nitrides, SiC and diamond, and their differences were worse than predicting none (1.04 against 0.54 J/m²). The dipole is unchecked. Where two metals' barriers were calculated to differ by 0.65 eV or more, the measured difference was typically a third of that, so a ranking of metals is the calculation's, and may not hold in real contacts. The 25 electron barriers that were calculated at 0.6 eV or less, with 1.5 eV or more for holes, were 0.5 eV too low on average. About a fifth of the library was added after this comparison: most of its magnets, ordered alloys and semimetals, every crystal of over 24 atoms, and those with Pr, Nd or a noble gas. Eleven electron barriers with those metals, seven of them Cr's, were then 0.77 eV off, or 0.43 without Cr on BN, which was 2.2 eV too low. Three more were stopped unfinished.", "properties": {"electron barrier": {"bar": "missed, with an error in a change of substrate of 0.63 eV, against a bar of 0.40 and 1.31 for predicting no change", "least_change_taken_as_resolved": "0.65 eV"}, "hole barrier": {"bar": "missed, with an error in a change of substrate of 0.80 eV, against a bar of 0.40 and 1.71 for predicting no change", "least_change_taken_as_resolved": "0.8 eV"}}, "failed": {"a barrier's change between two metals on one substrate": "an error of 0.44 eV, against a bar of 0.40 and 0.38 for predicting no change", "work of separation": "an error in a change of 1.04 J/m², against a bar of 0.45 and 0.54 for predicting no change"}}, "known_limit": "Against measurements of liquid metals on crystals with a gap, this method's works of separation did worse than predicting no change. They are those of ideal, clean faces, and can be many times the measured ones, above all on diamond, SiC and nitrides.", "warnings": ["Nothing tests how far the two crystals would react in time, or whether this interface could be grown. Other faces, endings or oxygen contents can give very different values."], "substrate": {"formula": "RbIO3", "space_group": "R3m", "lattice_lengths_A": [6.315, 6.315, 7.751], "face": "(11-20)", "cells_in_the_ending": 1, "outer_planes_before_relaxing": "O, RbIO at 1.4 Å, O at 2.8 Å", "on_the_relaxed_bare_face": "each element's outermost atom lies at a depth of 0.0 Å for O, 1.1 Å for I and 1.2 Å for Rb", "hse06_gap_eV": 3.59, "r2scan_rvv10_gap_without_spin_orbit_coupling_eV": 3.05, "spin_orbit_coupling_included": true, "bare_ionisation_energy_eV": 6.67, "bare_electron_affinity_eV": 3.09}, "film": {"formula": "Cu", "space_group": "Fm-3m", "lattice_lengths_A": [3.569, 3.569, 3.569], "face": "(110)", "cells_in_the_ending": 1, "outer_planes_before_relaxing": "Cu, Cu at 1.3 Å, Cu at 2.5 Å", "note": "The lattice lengths are the unstrained crystal's, and the bare levels the strained film's.", "bare_work_function_eV": 4.46}, "fit": "3 cells of Cu(110) on 1 of RbIO₃(11-20), with [1-1-2] along [1-10-1], in 28.3 Å² and 60 atoms; the film is strained by +2.4% and +2.1% in the plane and −1.3% along its normal", "values": {"electron_barrier_eV": 0.52, "hole_barrier_eV": 3.07, "work_of_separation_J_per_m2": 0.8, "shortest_distance_across_A": 1.96, "interface_dipole_eV": 0.85}, "standard_errors": {}, "definitions": {"electron_barrier_eV": "The substrate's conduction edge less the Fermi level.", "hole_barrier_eV": "The Fermi level less the substrate's valence edge.", "work_of_separation_J_per_m2": "The energy to part the interface into two relaxed slabs, with the film still strained.", "shortest_distance_across_A": "The shortest distance between an atom of the substrate and one of the film.", "interface_dipole_eV": "How far joining raises the film's levels against the substrate's, from where a common vacuum level puts them."}, "search": ["the learned potential PET-MAD, with D3's dispersion, relaxed 32 placings, and has a work of separation of 1.16 J/m² for this one", "RbIO₃ ends, before relaxing and in one cell of its face, in O, RbIO at 1.4 Å, O at 2.8 Å"], "other_endings": [], "bonding": "shortest distance across 1.96 Å (Cu–O, the film's atom first); contacts within 1.17 times their covalent radii and 0.7 Å of both atoms' shortest: Cu–O 7.1 per nm² at 1.96–2.14 Å, Cu–Rb 3.5 per nm² at 3.44 Å", "structure": {"cell_A": [[4.468, 0.0, 0.0], [0.013, 6.324, 0.0], [0.0, 0.0, 44.8]], "symbols": "O Rb I O O O Rb I O O O Rb I O O O Rb I O O O Rb I O O O Rb I O O Cu Cu Cu Cu Cu Cu Cu Cu Cu Cu Cu Cu Cu Cu Cu Cu Cu Cu Cu Cu Cu Cu Cu Cu Cu Cu Cu Cu Cu Cu", "substrate_atoms": 30, "positions_from_the_learned_potential_A": [[2.28, 1.74, 7.14], [0.04, 3.22, 8.35], [2.33, 0.27, 8.2], [4.14, 6.24, 8.26], [2.1, 1.08, 9.82], [2.16, 4.35, 9.99], [4.45, 6.26, 11.43], [2.3, 3.22, 11.42], [4.12, 2.99, 11.42], [2.15, 4.41, 12.81], [2.14, 1.25, 13.2], [0.01, 3.16, 14.58], [2.29, 0.08, 14.58], [4.11, 6.19, 14.58], [2.14, 1.25, 15.96], [2.15, 4.41, 16.36], [0.0, 0.0, 17.74], [2.3, 3.24, 17.74], [4.1, 3.03, 17.74], [2.15, 4.41, 19.12], [2.14, 1.25, 19.52], [0.01, 3.13, 20.82], [2.27, 0.06, 20.9], [4.11, 6.19, 20.96], [2.1, 1.23, 22.31], [2.28, 4.18, 22.6], [4.34, 0.39, 23.9], [2.25, 3.59, 24.32], [4.11, 3.57, 24.63], [2.03, 5.32, 24.99], [3.59, 5.59, 37.66], [1.36, 5.59, 36.57], [3.6, 5.59, 35.27], [1.36, 5.59, 34.06], [3.59, 5.59, 32.83], [1.36, 5.59, 31.6], [3.6, 5.58, 30.38], [1.37, 5.59, 29.15], [3.64, 5.59, 27.9], [1.4, 5.6, 26.78], [0.6, 1.37, 37.66], [2.84, 1.37, 36.57], [0.61, 1.37, 35.27], [2.84, 1.37, 34.06], [0.61, 1.37, 32.83], [2.84, 1.37, 31.61], [0.6, 1.38, 30.38], [2.84, 1.37, 29.19], [0.58, 1.36, 27.87], [2.8, 1.4, 26.82], [2.1, 3.48, 37.66], [4.33, 3.48, 36.57], [2.1, 3.48, 35.27], [4.33, 3.48, 34.06], [2.1, 3.48, 32.83], [4.33, 3.48, 31.58], [2.1, 3.48, 30.37], [4.34, 3.48, 29.09], [2.1, 3.47, 27.89], [4.35, 3.42, 26.65]], "relaxed_positions_A": [[2.28, 1.74, 7.14], [0.04, 3.22, 8.35], [2.33, 0.27, 8.2], [4.14, 6.24, 8.26], [2.1, 1.08, 9.82], [2.16, 4.35, 9.99], [4.45, 6.26, 11.43], [2.3, 3.22, 11.42], [4.12, 2.99, 11.42], [2.15, 4.41, 12.81], [2.14, 1.25, 13.2], [0.01, 3.16, 14.58], [2.29, 0.08, 14.58], [4.11, 6.19, 14.58], [2.14, 1.25, 15.96], [2.15, 4.41, 16.36], [0.0, 0.0, 17.74], [2.3, 3.24, 17.74], [4.1, 3.03, 17.74], [2.15, 4.41, 19.12], [2.14, 1.25, 19.52], [0.03, 3.16, 20.86], [2.28, 0.09, 20.92], [4.1, 6.22, 20.93], [2.1, 1.26, 22.3], [2.35, 4.23, 22.54], [4.33, 0.39, 23.94], [2.26, 3.61, 24.25], [4.09, 3.44, 24.54], [2.0, 5.29, 24.93], [3.6, 5.58, 37.68], [1.36, 5.58, 36.59], [3.6, 5.59, 35.29], [1.37, 5.58, 34.08], [3.6, 5.58, 32.85], [1.37, 5.58, 31.61], [3.61, 5.57, 30.4], [1.38, 5.58, 29.16], [3.65, 5.58, 27.91], [1.42, 5.6, 26.79], [0.61, 1.37, 37.68], [2.85, 1.37, 36.59], [0.61, 1.37, 35.29], [2.85, 1.37, 34.08], [0.61, 1.37, 32.85], [2.84, 1.37, 31.63], [0.61, 1.37, 30.39], [2.84, 1.36, 29.22], [0.59, 1.35, 27.89], [2.81, 1.39, 26.86], [2.1, 3.47, 37.68], [4.34, 3.47, 36.59], [2.11, 3.48, 35.29], [4.34, 3.48, 34.08], [2.1, 3.47, 32.85], [4.34, 3.48, 31.59], [2.1, 3.47, 30.38], [4.33, 3.47, 29.11], [2.09, 3.47, 27.88], [4.33, 3.41, 26.67]], "largest_force_eV_per_A": 0.042}, "run_times": ["structure search with the learned potential PET-MAD and D3 (60 atoms): 145 s on 16 vCPUs (AMD EPYC).", "r²SCAN+rVV10 potentials and edges of a bulk crystal in our DFT code (5 atoms): 5 s on 16 vCPUs (AMD EPYC).", "HSE06 band edges of a bulk crystal in our DFT code (5 atoms): 7 s on 16 vCPUs (AMD EPYC).", "r²SCAN+rVV10 relaxation of a slab in our DFT code, 3 runs (30 to 60 atoms): 29 to 154 s each on 16 vCPUs (AMD EPYC, Intel Xeon).", "r²SCAN+rVV10 single point of a slab in our DFT code, 3 runs (30 to 60 atoms): 29 to 178 s each on 16 vCPUs (AMD EPYC, Intel Xeon)."]}